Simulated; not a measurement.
{"series": "Rh clusters on bare monoclinic ZrO₂(-111)", "what_changes": "the number of atoms", "about": "These values are gathered from the members' own records, and the series may have further members that aren't given here. A pair of members is compared in the methods that have both. The methods disagree on it if two put it in opposite orders, each by more than any stated margin, and it's otherwise too close to tell if one is within that margin. Signs are counted likewise. A percentage is null where the mean size is within the margin. Agreement between methods doesn't show that they're right.", "quantities": [{"quantity": "binding of the last atom, against a lone adatom, in eV", "methods_and_checks": ["Slab DFT in our DFT code, on the lowest flat and heaped clusters that a search with learned potentials and DFT found. Each semilocal method relaxed those, and any hybrid's or VASP's values are single points. A positive binding is a gain. One that breaks or much stretches a bond of the slab counts as reacted, and is used only where no other was found, or where most clusters react. A cluster is heaped if an atom sits on top of others, or stands over 1.2 Å above one and clearly further from the slab, so an upright one counts. Any other is called flat, and can be tilted, puckered or even three-dimensional. Either may be a saddle. This method missed our own marks against measurements. In r²SCAN+rVV10, dimers' binding on metals had a median error of 47% (0.09 eV; always guessing the measured median gives 34%), too strong in 6 of 14, with the right sign in 10 of 11 changes over 0.1 eV. Lone atoms' binding, nearly all on metals, had a median error of 26% (0.53 eV; always guessing the measured median gives 15%), too strong in 21 of 26, with the right sign in 48 of 62 changes over 0.1 eV. Whether the flat cluster of six is the lower gave the observed wetting in 50 of 59 pairs, and wrongly said 'wets' in 9 and 'does not wet' in 0, while guessing that metals alone are wetted gets 50. No nitride, silica or passivated face was among these. The search can miss a form's lowest cluster, and the slab, its mesh or a sheet's cell can be too small. A search of twice the effort from another seed, on 25 random pairs whose surface mostly stays intact, ended over 0.1 eV lower for 8 of 129 structures and as much higher for 1 (by at most 1.2 eV, or 11% of that one's binding against free atoms). It found 6 forms that the first hadn't, and missed 3. With a denser mesh (and a metal one layer thicker) or a wider sheet, the binding per atom of 12 clusters of four against free atoms moved by at most 0.09 eV (2%). Heaped less flat moved by at most 0.11 eV (10% of its mean size), but for one case whose new search missed the lowest heap, by 2.0 eV."], "members": [{"member": "2 atoms", "note": "Its own record lists doubts.", "r²SCAN+rVV10": 1.32, "PBEsol": 1.66, "rev-vdW-DF2": 1.47, "HSE06+D3(BJ)": 1.25}, {"member": "3 atoms", "note": "Its own record lists doubts.", "r²SCAN+rVV10": 1.05, "PBEsol": 0.92, "rev-vdW-DF2": 0.91}, {"member": "4 atoms", "note": "Its own record lists doubts.", "r²SCAN+rVV10": 1.69, "PBEsol": 2.25, "rev-vdW-DF2": 2.12}, {"member": "5 atoms", "note": "Its own record lists doubts.", "r²SCAN+rVV10": 1.79, "PBEsol": 1.96, "rev-vdW-DF2": 1.86}, {"member": "6 atoms", "note": "Its own record lists doubts.", "r²SCAN+rVV10": 1.36, "PBEsol": 1.74, "rev-vdW-DF2": 1.55}], "agreement": {"margin": 0.05, "all methods": {"on_each_member's_sign": {"agree": 5, "disagree": 0}, "on_each_pair's_order": {"agree": 8, "disagree": 1, "too_close_to_tell": 1}}, "PBEsol against r²SCAN+rVV10": {"on_each_member's_sign": {"agree": 5, "disagree": 0}, "on_each_pair's_order": {"agree": 8, "disagree": 1, "too_close_to_tell": 1}, "mean_difference": 0.264, "mean_absolute_difference_as_percent_of_the_mean_size": 21.9, "mean_absolute_difference_in_changes_between_members_as_percent_of_their_mean_size": 85.9}, "rev-vdW-DF2 against r²SCAN+rVV10": {"on_each_member's_sign": {"agree": 5, "disagree": 0}, "on_each_pair's_order": {"agree": 8, "disagree": 1, "too_close_to_tell": 1}, "mean_difference": 0.14, "mean_absolute_difference_as_percent_of_the_mean_size": 13.6, "mean_absolute_difference_in_changes_between_members_as_percent_of_their_mean_size": 68.1}}}, {"quantity": "energy per atom over the bulk metal, in eV", "methods_and_checks": ["Slab DFT in our DFT code, on the lowest flat and heaped clusters that a search with learned potentials and DFT found. Each semilocal method relaxed those, and any hybrid's or VASP's values are single points. A positive binding is a gain. One that breaks or much stretches a bond of the slab counts as reacted, and is used only where no other was found, or where most clusters react. A cluster is heaped if an atom sits on top of others, or stands over 1.2 Å above one and clearly further from the slab, so an upright one counts. Any other is called flat, and can be tilted, puckered or even three-dimensional. Either may be a saddle. This method missed our own marks against measurements. In r²SCAN+rVV10, dimers' binding on metals had a median error of 47% (0.09 eV; always guessing the measured median gives 34%), too strong in 6 of 14, with the right sign in 10 of 11 changes over 0.1 eV. Lone atoms' binding, nearly all on metals, had a median error of 26% (0.53 eV; always guessing the measured median gives 15%), too strong in 21 of 26, with the right sign in 48 of 62 changes over 0.1 eV. Whether the flat cluster of six is the lower gave the observed wetting in 50 of 59 pairs, and wrongly said 'wets' in 9 and 'does not wet' in 0, while guessing that metals alone are wetted gets 50. No nitride, silica or passivated face was among these. The search can miss a form's lowest cluster, and the slab, its mesh or a sheet's cell can be too small. A search of twice the effort from another seed, on 25 random pairs whose surface mostly stays intact, ended over 0.1 eV lower for 8 of 129 structures and as much higher for 1 (by at most 1.2 eV, or 11% of that one's binding against free atoms). It found 6 forms that the first hadn't, and missed 3. With a denser mesh (and a metal one layer thicker) or a wider sheet, the binding per atom of 12 clusters of four against free atoms moved by at most 0.09 eV (2%). Heaped less flat moved by at most 0.11 eV (10% of its mean size), but for one case whose new search missed the lowest heap, by 2.0 eV."], "members": [{"member": "2 atoms", "note": "Its own record lists doubts.", "r²SCAN+rVV10": 2.42, "PBEsol": 2.55, "rev-vdW-DF2": 2.44}, {"member": "3 atoms", "note": "Its own record lists doubts.", "r²SCAN+rVV10": 2.29, "PBEsol": 2.52, "rev-vdW-DF2": 2.38}, {"member": "4 atoms", "note": "Its own record lists doubts.", "r²SCAN+rVV10": 2.07, "PBEsol": 2.18, "rev-vdW-DF2": 2.05}, {"member": "5 atoms", "note": "Its own record lists doubts.", "r²SCAN+rVV10": 1.91, "PBEsol": 2.03, "rev-vdW-DF2": 1.91}, {"member": "6 atoms", "note": "Its own record lists doubts.", "r²SCAN+rVV10": 1.88, "PBEsol": 1.96, "rev-vdW-DF2": 1.86}], "agreement": {"margin": 0.04, "all methods": {"on_each_member's_sign": {"agree": 5, "disagree": 0}, "on_each_pair's_order": {"agree": 8, "disagree": 0, "too_close_to_tell": 2}}, "PBEsol against r²SCAN+rVV10": {"on_each_member's_sign": {"agree": 5, "disagree": 0}, "on_each_pair's_order": {"agree": 8, "disagree": 0, "too_close_to_tell": 2}, "mean_difference": 0.134, "mean_absolute_difference_as_percent_of_the_mean_size": 6.3, "mean_absolute_difference_in_changes_between_members_as_percent_of_their_mean_size": 21.9}, "rev-vdW-DF2 against r²SCAN+rVV10": {"on_each_member's_sign": {"agree": 5, "disagree": 0}, "on_each_pair's_order": {"agree": 9, "disagree": 0, "too_close_to_tell": 1}, "mean_difference": 0.014, "mean_absolute_difference_as_percent_of_the_mean_size": 1.4, "mean_absolute_difference_in_changes_between_members_as_percent_of_their_mean_size": 17.8}}}, {"quantity": "heaped less flat, for the whole cluster (positive if flat is lower), in eV", "methods_and_checks": ["Slab DFT in our DFT code, on the lowest flat and heaped clusters that a search with learned potentials and DFT found. Each semilocal method relaxed those, and any hybrid's or VASP's values are single points. A positive binding is a gain. One that breaks or much stretches a bond of the slab counts as reacted, and is used only where no other was found, or where most clusters react. A cluster is heaped if an atom sits on top of others, or stands over 1.2 Å above one and clearly further from the slab, so an upright one counts. Any other is called flat, and can be tilted, puckered or even three-dimensional. Either may be a saddle. This method missed our own marks against measurements. In r²SCAN+rVV10, dimers' binding on metals had a median error of 47% (0.09 eV; always guessing the measured median gives 34%), too strong in 6 of 14, with the right sign in 10 of 11 changes over 0.1 eV. Lone atoms' binding, nearly all on metals, had a median error of 26% (0.53 eV; always guessing the measured median gives 15%), too strong in 21 of 26, with the right sign in 48 of 62 changes over 0.1 eV. Whether the flat cluster of six is the lower gave the observed wetting in 50 of 59 pairs, and wrongly said 'wets' in 9 and 'does not wet' in 0, while guessing that metals alone are wetted gets 50. No nitride, silica or passivated face was among these. The search can miss a form's lowest cluster, and the slab, its mesh or a sheet's cell can be too small. A search of twice the effort from another seed, on 25 random pairs whose surface mostly stays intact, ended over 0.1 eV lower for 8 of 129 structures and as much higher for 1 (by at most 1.2 eV, or 11% of that one's binding against free atoms). It found 6 forms that the first hadn't, and missed 3. With a denser mesh (and a metal one layer thicker) or a wider sheet, the binding per atom of 12 clusters of four against free atoms moved by at most 0.09 eV (2%). Heaped less flat moved by at most 0.11 eV (10% of its mean size), but for one case whose new search missed the lowest heap, by 2.0 eV."], "members": [{"member": "3 atoms", "note": "Its own record lists doubts.", "r²SCAN+rVV10": 0.29, "PBEsol": 0.07, "rev-vdW-DF2": 0.1}, {"member": "4 atoms", "note": "Its own record lists doubts.", "r²SCAN+rVV10": -0.49, "PBEsol": -0.85, "rev-vdW-DF2": -0.67, "HSE06+D3(BJ)": -0.65}, {"member": "5 atoms", "note": "Its own record lists doubts.", "r²SCAN+rVV10": -1.08, "PBEsol": -1.56, "rev-vdW-DF2": -1.62}, {"member": "6 atoms", "note": "Its own record lists doubts.", "r²SCAN+rVV10": -1.14, "PBEsol": -1.51, "rev-vdW-DF2": -1.4, "HSE06+D3(BJ)": -0.89}], "agreement": {"margin": 0.05, "all methods": {"on_each_member's_sign": {"agree": 4, "disagree": 0}, "on_each_pair's_order": {"agree": 5, "disagree": 1}}, "PBEsol against r²SCAN+rVV10": {"on_each_member's_sign": {"agree": 4, "disagree": 0}, "on_each_pair's_order": {"agree": 5, "disagree": 0, "too_close_to_tell": 1}, "mean_difference": -0.358, "mean_absolute_difference_as_percent_of_the_mean_size": 47.7, "mean_absolute_difference_in_changes_between_members_as_percent_of_their_mean_size": 16.2}, "rev-vdW-DF2 against r²SCAN+rVV10": {"on_each_member's_sign": {"agree": 4, "disagree": 0}, "on_each_pair's_order": {"agree": 5, "disagree": 1}, "mean_difference": -0.293, "mean_absolute_difference_as_percent_of_the_mean_size": 39.0, "mean_absolute_difference_in_changes_between_members_as_percent_of_their_mean_size": 23.6}, "HSE06+D3(BJ) against r²SCAN+rVV10": {"on_each_member's_sign": {"agree": 2, "disagree": 0}, "on_each_pair's_order": {"agree": 1, "disagree": 0}, "mean_difference": 0.045, "mean_absolute_difference_as_percent_of_the_mean_size": 25.2, "mean_absolute_difference_in_changes_between_members_as_percent_of_their_mean_size": 63.1}}}]}